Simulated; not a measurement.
{"formula": "Sc2Ir5Sb", "space_group": "Pbam", "property": "Bader charges", "method": {"name": "r²SCAN, with Bader's analysis of the density", "program": "our DFT code", "known_error": "In our tests on over 100 crystals, our DFT code's and VASP's mean charges of an element differed by 0.01 e in the median, and by about 0.3 e at most, in perchlorates, where our DFT code's match a calculation with all the electrons."}, "notes": ["Sites are numbered by element in the order of the structure's list, and are given only where an element's atoms differ by 0.05 e or more.", "A Bader charge is not an oxidation state: in a salt it's usually smaller, and in an alloy it also counts how the atoms share the space.", "Our own script averages the atoms' charges, and gives any maximum of the density on a bond between two like atoms of a non-metal or metalloid to those atoms.", "Electrons between the atoms, as in an electride, count as an atom's unless the density has a maximum there.", "The values leave out spin–orbit coupling."], "structure": {"cell": {"a": 5.568, "b": 11.067, "c": 4.091}, "sites": [["Sc", "4g", 0.1983, 0.1384, 0], ["Ir", "2b", 0, 0, 0.5], ["Ir", "4g", 0.2134, 0.3814, 0], ["Ir", "4h", 0.0422, 0.7534, 0.5], ["Sb", "2d", 0, 0.5, 0.5]], "relaxed_in": "r²SCAN", "starting_structure": "a guess, made by putting other elements into another crystal's structure, and relaxing or resizing it with learned potentials"}, "values": {"mean_charges_e": {"Sc": 1.64, "Ir": -0.75, "Sb": 0.48}, "charges_of_unlike_sites_e": {"Ir1": -0.77, "Ir2": -0.82, "Ir3": -0.67}, "mean_basin_volumes_Å3": {"Sc": 8.9, "Ir": 18.3, "Sb": 16.5}}, "ground_state": {"method": "r²SCAN", "program": "our DFT code", "energy_above_hull_meV_per_atom": 0, "magnetic_order": "none"}, "run_times": {"this_property": ["Our DFT code, r²SCAN single point with Bader charges (16 atoms, 378 k-points): 28 s on 16 vCPUs (AMD EPYC)."]}}